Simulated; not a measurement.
{"material": "Pnma NdRhO₃(001) on P-4m2 HgCdTe₂(100) [zincblende (110)]", "family": "junctions of semiconductors and insulators", "design": {"substrate": "HgCdTe2", "film": "NdRhO3", "fit": 1}, "method": "One abrupt interface between two stoichiometric slabs in vacuum, at 0 K, with the film strained to the substrate. Indices are on the axes of each space group's standard setting. Each crystal was relaxed beforehand in r²SCAN+rVV10 in VASP. The learned potential PET-MAD ranked its faces and endings, and with D3 chose the arrangement, and but for magnetic metals and some other magnets set the film's thinning and inner displacements and each slab's far face, which DFT holds as they are. r²SCAN+rVV10 in our DFT code (PAW, 480 eV, dipole correction) relaxed up to 6 Å on each side of the interface, and the same atoms of each slab alone, for up to three pairs of endings. The values are those of the pair with the highest work of separation less the cost of its two cuts, which is the potential's less what the bare slabs gain in DFT. Band edges are those of the unstrained bulk crystals in HSE06, plus any spin–orbit shift from r²SCAN in VASP, lined up by the atoms' potentials in each slab's middle, and followed to the interface along any field there.", "check_against_measurements": {"summary": "The valence offsets were compared with published measurements on 103 pairs, whatever face was measured, and the conduction offsets on 40, many of them derived from measured gaps. They were 0.91 and 0.93 eV off (root mean square). Half of the valence offsets were within 0.38 eV, but 19 missed by over 1 eV, and the worst by 3.9 eV. Sorted afterwards, those with a face that is said to be made neutral by a partly filled plane, or with a warning of a field, did no better than predicting no change, and those with a gap of over 6 eV were about 1.2 eV off. The work and the dipole are unchecked. About a fifth of the library was added after this comparison: most of its magnets, ordered alloys and semimetals, every crystal of over 24 atoms, and those with Pr, Nd or a noble gas.", "properties": {"valence offset": {"bar": "missed, with a mean error in a change of 0.92 eV, against a bar of 0.35 and 1.76 for predicting no change", "least_change_taken_as_resolved": "0.95 eV"}, "conduction offset": {"bar": "missed, with a mean error in a change of 0.70 eV, against a bar of 0.35 and 1.42 for predicting no change", "least_change_taken_as_resolved": "0.95 eV"}}}, "warnings": ["Spin–orbit coupling may close or invert HgCdTe₂'s gap, which these edges don't allow for, so they may be out by a few tenths of an eV.", "Under this face, HgCdTe₂'s ordered cell has planes with unlike shares of Hg and Cd, where a random alloy's are alike. So its bare levels and the values belong to this ordering and ending, and needn't be the alloy's.", "The 4f electrons of Nd are held in the core, as for a trivalent atom, by pslibrary's PAW files with an added f projector that was set by agreement with VASP.", "HgCdTe₂ is a small ordered cell, which stands for a crystal whose mixed atoms are usually disordered. Its gap and band edges may differ from a random one's by a few tenths of an eV.", "In real NdRhO₃, 4f levels can lie inside this gap, which may then be narrower, and neither code has them.", "Nothing tests how far the two crystals would react in time, or whether this interface could be grown. Other faces, endings or oxygen contents can give very different values."], "caution": "Some of these results are doubtful; see the notes after them.", "substrate": {"formula": "HgCdTe2", "space_group": "P-4m2", "lattice_lengths_A": [4.609, 4.609, 6.555], "face": "(100)", "cells_in_the_ending": 1, "outer_planes_before_relaxing": "CdTe, HgTe at 2.3 Å", "on_the_relaxed_bare_face": "each element's outermost atom lies at a depth of 0.0 Å for Te, 0.8 Å for Cd and 2.4 Å for Hg", "hse06_gap_eV": 0.43, "r2scan_rvv10_gap_without_spin_orbit_coupling_eV": 0.29, "spin_orbit_coupling_included": true, "bare_ionisation_energy_eV": 5.1, "bare_electron_affinity_eV": 4.67}, "film": {"formula": "NdRhO3", "space_group": "Pnma", "lattice_lengths_A": [5.823, 7.769, 5.342], "face": "(001)", "cells_in_the_ending": 1, "outer_planes_before_relaxing": "O₂, O at 0.4 Å, Nd₂Rh₂ at 1.0 Å, O at 1.6 Å", "on_the_relaxed_bare_face": "each element's outermost atom lies at a depth of 0.0 Å for O, 0.5 Å for Nd and 1.1 Å for Rh", "note": "The lattice lengths are the unstrained crystal's, and the bare levels the strained film's.", "hse06_gap_eV": 2.26, "r2scan_rvv10_gap_without_spin_orbit_coupling_eV": 0.92, "spin_orbit_coupling_included": true, "bare_ionisation_energy_eV": 5.56, "bare_electron_affinity_eV": 3.3}, "fit": "2 cells of NdRhO₃(001) on 3 of HgCdTe₂(100), with [010] along [011], in 90.6 Å² and 240 atoms; the film is strained by +3.2% and −2.9% in the plane and +0.5% along its normal", "values": {"valence_offset_eV": -0.6, "conduction_offset_eV": 1.23, "work_of_separation_J_per_m2": 0.82, "shortest_distance_across_A": 2.17, "interface_dipole_eV": -0.14, "alignment": "straddling (type I), with the lower conduction edge in HgCdTe₂ and the higher valence edge in HgCdTe₂"}, "standard_errors": {"valence_offset_eV": 0.2, "conduction_offset_eV": 0.2, "interface_dipole_eV": 0.2}, "definitions": {"valence_offset_eV": "The film's valence edge less the substrate's.", "conduction_offset_eV": "The film's conduction edge less the substrate's.", "work_of_separation_J_per_m2": "The energy to part the interface into two relaxed slabs, with the film still strained.", "shortest_distance_across_A": "The shortest distance between an atom of the substrate and one of the film.", "interface_dipole_eV": "How far joining raises the film's levels against the substrate's, from where a common vacuum level puts them.", "standard_errors": "Rough allowances for tied endings, a field in a slab, charge in r²SCAN's bands or a semimetal's gap on the k-mesh. They aren't statistical, and leave out the method's own error."}, "search": ["the learned potential PET-MAD, with D3's dispersion, relaxed 32 placings of 2 pairs of endings, and has a work of separation of 0.75 J/m² for this one", "HgCdTe₂ ends, before relaxing and in one cell of its face, in CdTe, HgTe at 2.3 Å", "NdRhO₃ ends, before relaxing and in one cell of its face, in O₂, O at 0.4 Å, Nd₂Rh₂ at 1.0 Å, O at 1.6 Å", "HgCdTe₂'s indices are on its ordered cell's axes, and its (100) is the (110) face of its parent zincblende", "the potential has no spin, and was given La in place of Nd"], "other_endings": ["in the same DFT with HgCdTe₂ ending in HgTe, CdTe at 2.3 Å, which ranks 0.15 J/m² behind: valence offset −0.34 eV, conduction offset +1.49 eV, dipole +0.02 eV and work of separation 0.67 J/m², with a bare ionisation energy of 5.21 eV for HgCdTe₂ and O–Te nearest across (its joined cell's furthest atom, of Hg, moved 1.04 Å; less sure, for charge in r²SCAN's own bands)"], "bonding": "shortest distance across 2.17 Å (O–Cd, the film's atom first); contacts within 1.17 times their covalent radii and 0.7 Å of both atoms' shortest: O–Cd 3.3 per nm² at 2.17–2.28 Å, Rh–Te 2.2 per nm² at 2.65–2.90 Å, Nd–Te 2.2 per nm² at 3.22–3.29 Å", "structure": {"cell_A": [[4.609, 6.555, 0.0], [-9.218, 6.555, 0.0], [0.0, 0.0, 60.48]], "symbols": "Hg Te Cd Te Hg Te Cd Te Hg Te Cd Te Hg Te Cd Te Hg Te Cd Te Hg Te Cd Te Hg Te Cd Te Hg Te Cd Te Hg Te Cd Te Hg Te Cd Te Hg Te Cd Te Hg Te Cd Te Hg Te Cd Te Hg Te Cd Te Hg Te Cd Te O O O Nd Rh Rh Nd O O O O O O Nd Rh Rh Nd O O O O O O Nd Rh Rh Nd O O O O O O Nd Rh Rh Nd O O O O O O Nd Rh Rh Nd O O O O O O Nd Rh Rh Nd O O O O O O Nd Rh Rh Nd O O O O O O Nd Rh Rh Nd O O O O O O Nd Rh Rh Nd O O O O O O Nd Rh Rh Nd O O O O O O Nd Rh Rh Nd O O O O O O Nd Rh Rh Nd O O O O O O Nd Rh Rh Nd O O O O O O Nd Rh Rh Nd O O O O O O Nd Rh Rh Nd O O O O O O Nd Rh Rh Nd O O O O O O Nd Rh Rh Nd O O O O O O Nd Rh Rh Nd O O O", "substrate_atoms": 60, "positions_from_the_learned_potential_A": [[-4.61, 6.11, 7.88], [-2.31, 11.33, 7.08], [-2.3, 9.91, 9.52], [-4.61, 8.26, 9.62], [-4.61, 6.56, 11.9], [-2.3, 11.46, 11.9], [-2.3, 9.83, 14.21], [-4.61, 8.2, 14.21], [-4.61, 6.56, 16.51], [-2.3, 11.46, 16.51], [-2.3, 9.83, 18.81], [-4.61, 8.2, 18.81], [-4.61, 6.56, 21.12], [-2.3, 11.46, 21.12], [-2.3, 9.83, 23.42], [-4.61, 8.2, 23.42], [-4.87, 6.5, 25.63], [-2.47, 11.42, 25.98], [-1.82, 9.32, 27.88], [-4.32, 7.95, 28.16], [-4.61, 12.66, 7.88], [2.3, 4.78, 7.08], [2.31, 3.36, 9.52], [0.0, 1.7, 9.62], [0.0, 0.0, 11.9], [2.3, 4.91, 11.9], [2.3, 3.28, 14.21], [-0.0, 1.65, 14.21], [0.0, 0.0, 16.51], [2.3, 4.91, 16.51], [2.3, 3.28, 18.81], [-0.0, 1.65, 18.81], [0.0, 0.0, 21.12], [2.3, 4.91, 21.12], [2.3, 3.28, 23.42], [-0.0, 1.65, 23.42], [-0.09, 0.39, 26.05], [2.54, 4.86, 25.7], [-6.8, 9.62, 27.82], [-0.33, 2.29, 28.15], [-0.0, 6.11, 7.88], [-2.31, 4.78, 7.08], [-2.3, 3.36, 9.52], [0.0, 8.26, 9.62], [0.0, 6.56, 11.9], [-2.3, 4.91, 11.9], [-2.3, 3.28, 14.21], [0.0, 8.2, 14.21], [0.0, 6.56, 16.51], [-2.3, 4.91, 16.51], [-2.3, 3.28, 18.81], [0.0, 8.2, 18.81], [0.0, 6.56, 21.12], [-2.3, 4.91, 21.12], [-2.3, 3.28, 23.42], [0.0, 8.2, 23.42], [0.14, 6.2, 25.37], [-2.41, 5.09, 25.51], [-2.91, 3.59, 27.72], [0.41, 7.7, 27.72], [-2.2, 2.57, 53.4], [0.29, 6.1, 53.4], [0.44, 3.35, 52.84], [0.43, 8.26, 52.58], [1.56, 4.98, 52.37], [-0.72, 1.74, 52.37], [-1.53, 4.74, 52.63], [-1.57, 9.7, 52.19], [-3.59, 4.24, 51.42], [-1.72, 6.88, 51.43], [-1.25, 2.54, 50.66], [0.7, 5.28, 50.62], [0.69, 8.12, 50.27], [-3.68, 6.31, 49.85], [-0.57, 6.55, 49.74], [-2.87, 3.27, 49.74], [2.66, 6.72, 49.7], [-1.77, 4.95, 49.2], [-4.49, 3.92, 48.66], [-1.72, 7.88, 48.67], [-2.19, 2.26, 48.04], [0.58, 6.27, 48.02], [0.57, 3.3, 47.53], [0.3, 8.41, 47.1], [1.73, 4.91, 47.0], [-0.57, 1.63, 46.99], [-1.43, 4.69, 46.89], [-1.7, 9.81, 46.47], [-3.56, 4.29, 45.95], [-1.73, 6.83, 45.98], [-1.25, 2.65, 45.36], [0.58, 5.19, 45.33], [0.6, 8.17, 44.84], [-3.74, 6.33, 44.41], [-0.57, 6.55, 44.31], [-2.87, 3.27, 44.31], [2.6, 6.77, 44.21], [-1.74, 4.93, 43.78], [-4.49, 3.89, 43.26], [-1.72, 7.91, 43.29], [-2.19, 2.26, 42.67], [0.58, 6.27, 42.64], [0.57, 3.3, 42.16], [0.3, 8.41, 41.73], [1.73, 4.91, 41.63], [-0.57, 1.63, 41.62], [-1.43, 4.69, 41.52], [-1.7, 9.81, 41.09], [-3.56, 4.29, 40.58], [-1.73, 6.83, 40.6], [-1.25, 2.65, 39.99], [0.58, 5.19, 39.96], [0.6, 8.17, 39.47], [-3.74, 6.33, 39.04], [-0.57, 6.55, 38.94], [-2.87, 3.27, 38.94], [2.6, 6.77, 38.83], [-1.74, 4.93, 38.41], [-4.49, 3.89, 37.89], [-1.72, 7.91, 37.92], [-2.19, 2.26, 37.3], [0.58, 6.27, 37.27], [0.57, 3.3, 36.78], [0.3, 8.41, 36.36], [1.73, 4.91, 36.25], [-0.57, 1.63, 36.25], [-1.43, 4.69, 36.15], [-1.7, 9.81, 35.72], [-3.56, 4.23, 35.14], [-1.71, 6.87, 35.17], [-1.28, 2.62, 34.6], [0.52, 5.22, 34.62], [0.72, 8.11, 34.01], [-3.74, 6.36, 33.62], [-0.54, 6.57, 33.48], [-2.87, 3.25, 33.44], [2.71, 6.78, 33.34], [-1.8, 4.98, 32.95], [-4.52, 3.87, 32.44], [-1.74, 7.92, 32.47], [-2.1, 2.26, 31.73], [0.68, 6.22, 31.82], [0.62, 3.33, 31.17], [0.25, 8.37, 30.86], [2.0, 4.86, 30.87], [-0.29, 1.47, 30.67], [-1.39, 4.7, 30.7], [-1.72, 9.83, 30.11], [-3.52, 4.04, 29.76], [-1.55, 6.86, 29.96], [-6.81, 5.85, 53.4], [-4.32, 9.38, 53.4], [-4.16, 6.63, 52.84], [-4.18, 11.54, 52.58], [-3.05, 8.26, 52.37], [-5.33, 5.01, 52.37], [-6.14, 8.02, 52.63], [3.04, 6.42, 52.19], [-8.2, 7.52, 51.42], [-6.33, 10.15, 51.43], [-5.86, 5.82, 50.66], [-3.91, 8.55, 50.62], [-3.92, 11.4, 50.27], [0.93, 3.03, 49.85], [-5.17, 9.83, 49.74], [-7.48, 6.55, 49.74], [-1.95, 10.0, 49.7], [-6.38, 8.23, 49.2], [0.12, 0.65, 48.66], [2.89, 4.61, 48.67], [-6.8, 5.53, 48.04], [-4.02, 9.55, 48.02], [-4.04, 6.57, 47.53], [-4.31, 11.69, 47.1], [-2.88, 8.19, 47.0], [-5.18, 4.91, 46.99], [-6.04, 7.97, 46.89], [2.91, 6.53, 46.47], [-8.17, 7.57, 45.95], [-6.34, 10.11, 45.98], [-5.86, 5.93, 45.36], [-4.03, 8.47, 45.33], [-4.01, 11.44, 44.84], [0.87, 3.05, 44.41], [-5.18, 9.83, 44.31], [-7.48, 6.55, 44.31], [-2.01, 10.05, 44.21], [-6.35, 8.21, 43.78], [0.12, 0.61, 43.26], [2.89, 4.63, 43.29], [-6.8, 5.53, 42.67], [-4.02, 9.55, 42.64], [-4.04, 6.57, 42.16], [-4.31, 11.69, 41.73], [-2.88, 8.19, 41.63], [-5.18, 4.91, 41.62], [-6.04, 7.97, 41.52], [2.91, 6.53, 41.09], [-8.17, 7.57, 40.58], [-6.34, 10.11, 40.6], [-5.86, 5.93, 39.99], [-4.03, 8.47, 39.96], [-4.01, 11.44, 39.47], [0.87, 3.05, 39.04], [-5.18, 9.83, 38.94], [-7.48, 6.55, 38.94], [-2.01, 10.05, 38.83], [-6.35, 8.21, 38.41], [0.12, 0.61, 37.89], [2.89, 4.63, 37.92], [-6.8, 5.53, 37.3], [-4.02, 9.55, 37.27], [-4.04, 6.57, 36.78], [-4.31, 11.69, 36.36], [-2.88, 8.19, 36.25], [-5.18, 4.91, 36.25], [-6.04, 7.97, 36.15], [2.91, 6.53, 35.72], [-8.17, 7.49, 35.21], [-6.3, 10.14, 35.23], [-5.86, 5.84, 34.57], [-3.99, 8.53, 34.57], [-4.05, 11.49, 34.04], [0.82, 3.08, 33.6], [-5.18, 9.87, 33.52], [-7.5, 6.52, 33.52], [-2.09, 10.07, 33.4], [-6.38, 8.22, 33.15], [0.21, 0.89, 32.58], [2.67, 4.48, 32.67], [-6.8, 5.51, 31.83], [-4.07, 9.56, 31.81], [-4.2, 6.61, 31.32], [-3.9, 11.38, 30.22], [-2.9, 8.07, 30.74], [-5.07, 4.88, 30.76], [-6.19, 8.07, 30.88], [3.42, 6.21, 30.43], [-7.94, 7.09, 29.8], [-6.08, 10.24, 29.78]], "relaxed_positions_A": [[-4.61, 6.11, 7.88], [-2.31, 11.33, 7.08], [-2.3, 9.91, 9.52], [-4.61, 8.26, 9.62], [-4.61, 6.56, 11.9], [-2.3, 11.46, 11.9], [-2.3, 9.83, 14.21], [-4.61, 8.2, 14.21], [-4.61, 6.56, 16.51], [-2.3, 11.46, 16.51], [-2.3, 9.83, 18.81], [-4.61, 8.2, 18.81], [-4.61, 6.56, 21.12], [-2.3, 11.46, 21.12], [-2.3, 9.83, 23.42], [-4.61, 8.2, 23.42], [-4.9, 6.48, 25.62], [-2.48, 11.4, 25.99], [-1.79, 9.26, 27.88], [-4.3, 7.93, 28.18], [-4.61, 12.66, 7.88], [2.3, 4.78, 7.08], [2.31, 3.36, 9.52], [0.0, 1.7, 9.62], [0.0, 0.0, 11.9], [2.3, 4.91, 11.9], [2.3, 3.28, 14.21], [0.0, 1.65, 14.21], [0.0, 0.0, 16.51], [2.3, 4.91, 16.51], [2.3, 3.28, 18.81], [0.0, 1.65, 18.81], [0.0, 0.0, 21.12], [2.3, 4.91, 21.12], [2.3, 3.28, 23.42], [0.0, 1.65, 23.42], [-0.15, 0.45, 26.09], [2.57, 4.84, 25.71], [-6.76, 9.59, 27.87], [-0.31, 2.35, 28.17], [-0.0, 6.11, 7.88], [-2.31, 4.78, 7.08], [-2.3, 3.36, 9.52], [0.0, 8.26, 9.62], [0.0, 6.56, 11.9], [-2.3, 4.91, 11.9], [-2.3, 3.28, 14.21], [0.0, 8.2, 14.21], [0.0, 6.56, 16.51], [-2.3, 4.91, 16.51], [-2.3, 3.28, 18.81], [0.0, 8.2, 18.81], [0.0, 6.56, 21.12], [-2.3, 4.91, 21.12], [-2.3, 3.28, 23.42], [0.0, 8.2, 23.42], [0.18, 6.2, 25.4], [-2.39, 5.12, 25.48], [-2.91, 3.67, 27.73], [0.49, 7.75, 27.7], [-2.21, 2.57, 53.28], [0.28, 6.1, 53.27], [0.44, 3.35, 52.71], [0.42, 8.26, 52.45], [1.55, 4.98, 52.25], [-0.73, 1.74, 52.25], [-1.54, 4.74, 52.5], [-1.58, 9.7, 52.06], [-3.6, 4.24, 51.3], [-1.73, 6.88, 51.3], [-1.26, 2.54, 50.53], [0.69, 5.27, 50.5], [0.68, 8.12, 50.15], [-3.69, 6.31, 49.72], [-0.58, 6.55, 49.61], [-2.88, 3.27, 49.62], [2.65, 6.72, 49.58], [-1.78, 4.95, 49.08], [-4.5, 3.92, 48.53], [-1.73, 7.88, 48.54], [-2.2, 2.25, 47.92], [0.57, 6.27, 47.89], [0.56, 3.29, 47.4], [0.29, 8.41, 46.98], [1.72, 4.91, 46.87], [-0.58, 1.63, 46.87], [-1.44, 4.69, 46.76], [-1.71, 9.8, 46.34], [-3.57, 4.29, 45.82], [-1.74, 6.83, 45.85], [-1.26, 2.65, 45.23], [0.57, 5.19, 45.2], [0.59, 8.16, 44.71], [-3.75, 6.33, 44.29], [-0.58, 6.55, 44.18], [-2.88, 3.27, 44.18], [2.59, 6.77, 44.08], [-1.75, 4.93, 43.65], [-4.5, 3.89, 43.14], [-1.73, 7.91, 43.17], [-2.2, 2.25, 42.54], [0.57, 6.27, 42.52], [0.56, 3.29, 42.03], [0.29, 8.41, 41.6], [1.72, 4.91, 41.5], [-0.58, 1.63, 41.5], [-1.44, 4.69, 41.39], [-1.71, 9.8, 40.97], [-3.57, 4.29, 40.45], [-1.74, 6.83, 40.48], [-1.26, 2.65, 39.86], [0.57, 5.19, 39.83], [0.59, 8.16, 39.34], [-3.75, 6.33, 38.91], [-0.58, 6.55, 38.81], [-2.88, 3.27, 38.81], [2.59, 6.77, 38.71], [-1.75, 4.93, 38.28], [-4.5, 3.89, 37.77], [-1.73, 7.91, 37.79], [-2.2, 2.25, 37.17], [0.57, 6.27, 37.15], [0.56, 3.29, 36.66], [0.29, 8.41, 36.23], [1.72, 4.91, 36.13], [-0.58, 1.63, 36.13], [-1.44, 4.69, 36.02], [-1.71, 9.8, 35.6], [-3.56, 4.25, 35.05], [-1.73, 6.85, 35.08], [-1.29, 2.68, 34.51], [0.47, 5.2, 34.53], [0.73, 8.09, 33.94], [-3.72, 6.35, 33.62], [-0.55, 6.57, 33.41], [-2.88, 3.25, 33.37], [2.66, 6.8, 33.25], [-1.87, 5.01, 32.89], [-4.56, 3.84, 32.39], [-1.75, 7.94, 32.42], [-2.13, 2.22, 31.69], [0.71, 6.25, 31.77], [0.61, 3.34, 31.23], [0.22, 8.37, 30.85], [2.01, 4.86, 30.84], [-0.29, 1.48, 30.67], [-1.36, 4.67, 30.72], [-1.72, 9.81, 30.1], [-3.47, 4.04, 29.81], [-1.54, 6.83, 29.99], [-6.82, 5.84, 53.28], [-4.33, 9.38, 53.27], [-4.17, 6.63, 52.71], [-4.19, 11.54, 52.45], [-3.06, 8.26, 52.25], [-5.34, 5.01, 52.25], [-6.15, 8.02, 52.5], [3.03, 6.42, 52.06], [-8.21, 7.51, 51.3], [-6.34, 10.15, 51.3], [-5.86, 5.81, 50.53], [-3.92, 8.55, 50.5], [-3.93, 11.4, 50.15], [0.92, 3.03, 49.72], [-5.18, 9.83, 49.61], [-7.49, 6.55, 49.62], [-1.96, 10.0, 49.58], [-6.39, 8.22, 49.08], [0.11, 0.65, 48.53], [2.88, 4.6, 48.54], [-6.81, 5.53, 47.92], [-4.03, 9.55, 47.89], [-4.05, 6.57, 47.4], [-4.32, 11.69, 46.98], [-2.88, 8.19, 46.87], [-5.19, 4.91, 46.87], [-6.05, 7.97, 46.76], [2.9, 6.53, 46.34], [-8.18, 7.57, 45.82], [-6.35, 10.11, 45.85], [-5.87, 5.93, 45.23], [-4.04, 8.47, 45.2], [-4.02, 11.44, 44.71], [0.86, 3.05, 44.29], [-5.19, 9.82, 44.18], [-7.49, 6.55, 44.18], [-2.02, 10.05, 44.08], [-6.35, 8.21, 43.65], [0.11, 0.61, 43.14], [2.88, 4.63, 43.17], [-6.81, 5.53, 42.54], [-4.03, 9.55, 42.52], [-4.05, 6.57, 42.03], [-4.32, 11.69, 41.6], [-2.88, 8.19, 41.5], [-5.19, 4.91, 41.5], [-6.05, 7.97, 41.39], [2.9, 6.53, 40.97], [-8.18, 7.57, 40.45], [-6.35, 10.11, 40.48], [-5.87, 5.93, 39.86], [-4.04, 8.47, 39.83], [-4.02, 11.44, 39.34], [0.86, 3.05, 38.91], [-5.19, 9.82, 38.81], [-7.49, 6.55, 38.81], [-2.02, 10.05, 38.71], [-6.35, 8.21, 38.28], [0.11, 0.61, 37.77], [2.88, 4.63, 37.79], [-6.81, 5.53, 37.17], [-4.03, 9.55, 37.15], [-4.05, 6.57, 36.66], [-4.32, 11.69, 36.23], [-2.88, 8.19, 36.13], [-5.19, 4.91, 36.13], [-6.05, 7.97, 36.02], [2.9, 6.53, 35.6], [-8.16, 7.48, 35.14], [-6.3, 10.13, 35.17], [-5.86, 5.88, 34.47], [-4.03, 8.51, 34.47], [-4.01, 11.44, 33.97], [0.85, 3.05, 33.6], [-5.2, 9.87, 33.46], [-7.52, 6.53, 33.45], [-2.13, 10.08, 33.32], [-6.44, 8.26, 33.11], [0.16, 0.91, 32.57], [2.64, 4.5, 32.66], [-6.8, 5.46, 31.81], [-4.05, 9.58, 31.78], [-4.23, 6.64, 31.35], [-3.88, 11.4, 30.24], [-2.91, 8.05, 30.72], [-5.06, 4.87, 30.76], [-6.16, 8.08, 30.89], [3.47, 6.19, 30.43], [-7.9, 7.1, 29.85], [-6.02, 10.2, 29.81]], "largest_force_eV_per_A": 0.05}, "notes_on_the_results": {"warnings": ["In the slab of NdRhO₃, the elements' potentials have shifted from the bulk's by amounts that differ by 0.27 eV, and their mean places its edges.", "In r²SCAN's narrower gaps the two crystals' bands overlap, so charge that passes between them may make the offsets too small."]}, "run_times": ["structure search with the learned potential PET-MAD and D3 (240 atoms): 656 s on 16 vCPUs (AMD EPYC).", "r²SCAN+rVV10 potentials and edges of a bulk crystal in our DFT code, 2 runs (4 to 20 atoms): 4 to 7 s each on 16 vCPUs (AMD EPYC).", "HSE06 band edges of a bulk crystal in our DFT code (4 atoms): 8 s on 16 vCPUs (AMD EPYC).", "HSE06 band edges of a bulk crystal in our DFT code (20 atoms): 101 s on 60 vCPUs (Intel Xeon).", "r²SCAN+rVV10 relaxation of a slab in our DFT code, 5 runs (60 to 240 atoms): 45 to 1,410 s each on 16 vCPUs (AMD EPYC).", "r²SCAN+rVV10 single point of a slab in our DFT code, 2 runs (240 atoms): 354 to 372 s each on 60 vCPUs (AMD EPYC).", "r²SCAN+rVV10 single point of a slab in our DFT code, 3 runs (60 to 180 atoms): 47 to 233 s each on 16 vCPUs (AMD EPYC)."]}